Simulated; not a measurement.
{"formula": "BeS", "space_group": "P6_3mc", "property": "surface energy and band edges", "of": {"face": "(1 1 -2 2)", "terminations": ["half a plane of BeS, with half a plane of BeS at 0.25 Å, half a plane of BeS at 0.49 Å, half a plane of BeS at 0.73 Å, half a plane of BeS at 0.98 Å, half a plane of BeS at 1.22 Å, half a plane of BeS at 1.47 Å and BeS at 1.71 Å beneath it as cut", "half a plane of BeS, with half a plane of BeS at 0.25 Å, half a plane of BeS at 0.49 Å, half a plane of BeS at 0.73 Å, half a plane of BeS at 0.98 Å, half a plane of BeS at 1.22 Å, half a plane of BeS at 1.47 Å and BeS at 1.71 Å beneath it as cut"]}, "method": {"name": "r²SCAN on a slab", "program": "dft"}, "notes": ["The cut isn't flat, but goes round some atoms.", "The cut breaks 12.7 Be–S (2.11 to 2.12 Å) bonds per nm², for the two new faces together.", "The slab's two sides end in the same planes, but their atoms may lie differently, so its energy and stress are their means, and any pair of numbers has one for each.", "The slab is bare and stoichiometric. A learned potential (PET-OMat) chose its cut.", "The remaining notes are on the crystal's structure and ground state.", "The gap in r²SCAN is typically 20 to 30% too narrow, by our tests."], "caution": "Some of these results are doubtful; see the notes after them.", "values": {"mean_surface_energy_J_per_m2": null, "ionisation_energy_eV": null, "electron_affinity_eV": null}, "structure": {"cell": {"a": 3.442, "c": 39.393}, "sites": [["Be", "2a", 0, 0, 0], ["Be", "2a", 0, 0, 0.2141], ["Be", "2b", "1/3", "2/3", 0.0714], ["Be", "2b", "1/3", "2/3", 0.2855], ["Be", "2b", "1/3", "2/3", 0.4286], ["Be", "2b", "1/3", "2/3", 0.6428], ["Be", "2b", "1/3", "2/3", 0.857], ["S", "2a", 0, 0, 0.0535], ["S", "2a", 0, 0, 0.2677], ["S", "2b", "1/3", "2/3", 0.1249], ["S", "2b", "1/3", "2/3", 0.339], ["S", "2b", "1/3", "2/3", 0.4821], ["S", "2b", "1/3", "2/3", 0.6963], ["S", "2b", "1/3", "2/3", 0.9107]], "relaxed_in": "r²SCAN", "starting_structure": "a guess, made by putting other elements into another crystal's structure, and relaxing or resizing it with learned potentials", "slab": {"atoms": 252, "thickness_A": 15.4, "surface_cell": {"a": 5.96, "b": 39.54, "gamma": 90.0}}}, "ground_state": {"method": "r²SCAN", "program": "dft", "energy_above_hull_meV_per_atom": 0, "magnetic_order": "none"}, "notes_on_the_results": {"notes": ["As cut, the slab has an electric field inside, from a polar cut or from charge that passes between its sides, and it wasn't relaxed. Another termination of this face needn't have one. Such a field tilts a slab's levels, and makes its energy depend on its thickness. So its figures are unreliable, and none is given as a value."], "on_the_method": {"known_error": "None applies, since it gives no value."}}, "run_times": {"this_property": ["The learned potential PET-OMat, first guess at the structure, which DFT may not use (28 atoms): 14 s on 4 vCPUs (AMD EPYC).", "The learned potential PET-OMat, screening and relaxations of candidate slabs, 8 runs: from 7 s (at most 128 atoms) to 7.8 min (at most 200 atoms, 8 faces) on 16 vCPUs, summing to 19 min.", "r²SCAN relaxation in a fixed cell, 5 runs (cell with vacuum): from 57 s (168 atoms, 3 k-points, 4 steps) to 5.5 min (252 atoms, 7 k-points, 5 steps) on 16 vCPUs (AMD EPYC), summing to 14 min.", "r²SCAN single point, 20 runs: from 8 s (28 atoms, 56 k-points) to 16 min (252 atoms, 20 k-points, cell with vacuum) on 16 vCPUs (AMD EPYC), summing to 1.7 h.", "r²SCAN single point, 4 runs (28 atoms): from 32 s (56 k-points) to 45 s (100 k-points) on 4 vCPUs (AMD EPYC), summing to 2.4 min.", "r²SCAN single point with band energies, 2 runs (252 atoms, cell with vacuum): 6.3 min (4 k-points, bands at 13 k-points) and 15 min (20 k-points, bands at 14 k-points) on 16 vCPUs (AMD EPYC).", "r²SCAN single point with band energies (28 atoms, 36 k-points, bands at 1 k-point): 13 s on 4 vCPUs (AMD EPYC).", "HSE06 single point, 3 runs: from 22 s (28 atoms, 36 k-points) to 13 min (168 atoms, 4 k-points, cell with vacuum) on 16 vCPUs, summing to 20 min.", "Together these used 47 vCPU-hours.", "These runs were for 6 cuts of its faces together."]}}